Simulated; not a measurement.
{"title": "P dissolved in WSi₂, between its sites and at its vacancies", "series": ["Light impurities in WSi₂, at Si vacancies", "Light impurities in WSi₂, at W vacancies", "Light impurities in WSi₂, between the sites", "P in silicides, at vacancies", "P in silicides, between the sites"], "method": "Plane-wave PAW DFT in VASP 6.6.1, in a neutral periodic cell of the ideal crystal, of fixed size, with no spin–orbit coupling. The supercells have no spin, though PBEsol tested the guest's main structures for a moment. The learned potentials PET-OMat-S 1.0 and PET-MAD-S 1.6 proposed structures and shaped the optimiser's steps, and give none of the values. r²SCAN relaxed them with quicker settings: a coarse 2×2×2 k-mesh, a smearing of 0.2 eV, a cutoff of 400 eV, and softer PAW datasets, some with fewer semicore shells. Those also gave the guest's force constants, by central differences with the host held still. Its final energies are single points at 500 eV, with the recommended or harder datasets, on a 4×4×4 mesh in the coarse mesh's density (Harris's energy), extrapolated from a smearing of 0.1 eV to none. For those each structure was given any symmetry that it had within 0.1 Å, and stretched to those datasets' lattice, which was relaxed at 800 eV. r²SCAN+rVV10, PBEsol and RPBE gave single points at those structures on the coarse mesh, stretched to each one's own lattice (for r²SCAN+rVV10 only to first order, by the pressure), and take r²SCAN's correction for the mesh and its force constants. Each relaxed its own gases and elements.", "search": "Each potential relaxed the guest from starts all over the crystal and within 2.8 Å of each vacancy, and shook the lowest forms. Forms with a neighbour of another element in the vacancy, and the guest at that neighbour's site, were also sought. r²SCAN screened the unlike low ones by single points, and relaxed the likeliest. A lower form can be missed, and the guest meets no other defect or guest. Twenty random cases were searched again, harder and from another seed but with the same potentials. They gave no lower interstitial, and one trap that was 0.04 eV lower. ", "definitions": "A solution energy is that of putting one guest atom in the crystal, in the lowest form found, and is positive where that costs energy. It's static unless it has the zero-point energies, of the guest and the gas alone. At a vacancy the guest may take the empty site or lie beside it, and the removed atom joins its own pure element (diamond-cubic Si; body-centred cubic W), so those energies are lower in a crystal that is poor in that element, and the sites are not for one equilibrium. A binding energy is that gained when an interstitial guest meets a vacancy that is already there. A solubility is the guests per host atom in equilibrium with 1 bar of each named gas, for an ideal gas and guests that don't meet. Above about −2 it only says how far the guest's activity must fall for the solution to be dilute, and any compound that the guest forms with the host would cap it. Values at a temperature count the guest's own harmonic vibrations and its equivalent places, but not the host's vibrations, expansion, melting or changes of phase, which can be worth a decade or two. A relaxation volume is the defect's swelling of the crystal at a fixed shape: the rise in the cell's pressure times its volume, over the bulk modulus for an even scaling of the perfect crystal. A free crystal's can differ much where the crystal is anisotropic or its atoms shift under pressure, and a small one even in sign. The strain energy is roughly what the even swelling would release, and hasn't been taken off.", "known_errors": "We found no sound measurement for this sort of guest and host, so these values are unchecked. In tests, a still finer mesh moved solution and binding energies by up to 0.07 eV (6%) in eight cases, harder datasets at 600 eV by up to 0.04 eV (1%) in six, and a self-consistent density moved five solution energies by up to 0.03 eV (1%). Seventeen metals' vacancies were within 3% of a second program's. The fine mesh's own correction can be 0.6 eV (20 to 60%), so the other methods, which borrow it, aren't wholly independent. The cell's size wasn't tested. Relaxation volumes come from the coarse mesh, and were up to 12% off for five interstitials, and probably about 20% for copper's vacancy, though one doubtful test gave 50%.", "doubts": ["Some of these results are doubtful; see the notes after them."], "host": {"name": "WSi₂", "structure": "tetragonal MoSi₂ type", "space_group": "I4/mmm (139)", "r²SCAN lattice constants, Å": [3.213, 3.213, 7.805], "r²SCAN bulk modulus, under a uniform stretch with no relaxation, GPa": 238, "supercell": "192 sites, about 15 Å or more from their images", "formation energy, eV per atom": {"r²SCAN": -0.3, "r²SCAN+rVV10": -0.33, "PBEsol": -0.45, "RPBE": -0.31}, "r²SCAN mean Bader charges, e": {"W": 0.08, "Si": -0.04}}, "forms": {"as an interstitial": {"solution energy, eV": {"from P₂ gas": {"static": {"r²SCAN": 5.66, "r²SCAN+rVV10": 5.52, "PBEsol": 5.22, "RPBE": 5.59}, "with zero-point energies": {"r²SCAN": 5.72, "r²SCAN+rVV10": 5.58, "PBEsol": 5.28, "RPBE": 5.64}}, "from PH₃, leaving H₂": {"static": {"r²SCAN": 6.64, "r²SCAN+rVV10": 6.5, "PBEsol": 6.29, "RPBE": 6.39}, "with zero-point energies": {"r²SCAN": 6.47, "r²SCAN+rVV10": 6.34, "PBEsol": 6.14, "RPBE": 6.24}}}, "agreement": "r²SCAN, r²SCAN+rVV10, PBEsol and RPBE put the static solution energy from P₂ gas from 5.22 to 5.66 eV, a spread of 8% of r²SCAN's value.", "log₁₀ of the solubility in this form": {"under P₂": {"100 °C": {"r²SCAN": -81.6, "r²SCAN+rVV10": -79.7, "PBEsol": -75.6, "RPBE": -80.6}, "400 °C": {"r²SCAN": -47.2, "r²SCAN+rVV10": -46.2, "PBEsol": -44.0, "RPBE": -46.7}, "800 °C": {"r²SCAN": -31.3, "r²SCAN+rVV10": -30.6, "PBEsol": -29.2, "RPBE": -30.9}}, "under PH₃ and H₂": {"100 °C": {"r²SCAN": -87.9, "r²SCAN+rVV10": -86.1, "PBEsol": -83.3, "RPBE": -84.8}, "400 °C": {"r²SCAN": -48.3, "r²SCAN+rVV10": -47.3, "PBEsol": -45.8, "RPBE": -46.6}, "800 °C": {"r²SCAN": -29.8, "r²SCAN+rVV10": -29.2, "PBEsol": -28.3, "RPBE": -28.8}}}, "r²SCAN's lowest form": {"form": "The guest lies 0.73 Å from the nearest site, which is one of Si. Site with no atom of its own within 0.7 Å: Si (0.7 Å from the guest). An atom of Si (2.1 Å from the guest) lies off the sites, or shares one.", "guest's nearest atoms' distances, Å": {"Si": [2.07, 2.32, 2.32, 2.64], "W": [2.36, 2.36, 2.53]}, "guest's Bader charge, e": -1.5, "guest's Bader volume, Å³": 14.8, "quanta of the guest's vibrations, meV": [44, 50, 64], "relaxation volume, Å³": 19.2, "strain energy of the fixed cell, eV": 0.11, "atoms around the guest (x y z from it, Å)": "Si 0.00 -2.05 0.27; Si 1.70 0.99 1.22; Si -1.70 0.99 1.22; W 1.62 0.91 -1.45; W -1.62 0.91 -1.45; W 0.00 -0.64 2.44; Si 0.00 2.63 -0.15; Si 0.00 -0.76 -2.72; W 1.67 -2.38 -1.49; W -1.67 -2.38 -1.49; Si 1.97 -2.36 1.21; Si -1.97 -2.36 1.21; Si 3.24 -0.68 -0.19; Si -3.24 -0.68 -0.19"}}, "at the Si vacancy": {"lone vacancy's formation energy, eV": {"r²SCAN": 1.92, "r²SCAN+rVV10": 2.06, "PBEsol": 2.23, "RPBE": 1.74}, "solution energy, with the making of the vacancy, eV": {"from P₂ gas": {"static": {"r²SCAN": -0.51, "r²SCAN+rVV10": -0.68, "PBEsol": -0.76, "RPBE": -0.19}, "with zero-point energies": {"r²SCAN": -0.47, "r²SCAN+rVV10": -0.65, "PBEsol": -0.73, "RPBE": -0.15}}, "from PH₃, leaving H₂": {"static": {"r²SCAN": 0.47, "r²SCAN+rVV10": 0.3, "PBEsol": 0.31, "RPBE": 0.62}, "with zero-point energies": {"r²SCAN": 0.29, "r²SCAN+rVV10": 0.11, "PBEsol": 0.13, "RPBE": 0.45}}}, "binding energy, eV": {"static": {"r²SCAN": 8.09, "r²SCAN+rVV10": 8.26, "PBEsol": 8.22, "RPBE": 7.52}, "with zero-point energies": {"r²SCAN": 8.11, "r²SCAN+rVV10": 8.28, "PBEsol": 8.24, "RPBE": 7.54}}, "agreement": "r²SCAN, r²SCAN+rVV10, PBEsol and RPBE put the static binding energy from 7.52 to 8.26 eV, a spread of 9% of r²SCAN's value.", "log₁₀ of the vacancies per host atom that would trap half of the guests": {"100 °C": {"r²SCAN": -109.3, "r²SCAN+rVV10": -111.6, "PBEsol": -111.0, "RPBE": -101.5}, "400 °C": {"r²SCAN": -60.5, "r²SCAN+rVV10": -61.8, "PBEsol": -61.5, "RPBE": -56.2}, "800 °C": {"r²SCAN": -37.9, "r²SCAN+rVV10": -38.7, "PBEsol": -38.5, "RPBE": -35.3}}, "in r²SCAN": {"form": "The guest is on a site of Si, 0.03 Å from its centre.", "guest's nearest atoms' distances, Å": {"W": [2.56, 2.56, 2.56, 2.56, 2.62], "Si": [2.59, 2.67, 2.67, 2.67, 2.67, 3.23, 3.23, 3.23, 3.23]}, "guest's Bader charge, e": -0.76, "guest's Bader volume, Å³": 14.4, "quanta of the guest's vibrations, meV": [38, 38, 41], "relaxation volume, Å³": -0.5, "strain energy of the fixed cell, eV": 0.0, "atoms around the guest (x y z from it, Å)": "W 1.59 -1.59 1.24; W 1.59 1.59 1.24; W -1.59 -1.59 1.24; W -1.59 1.59 1.24; Si 0.00 0.00 2.59; W 0.00 0.00 -2.62; Si 1.63 -1.63 -1.37; Si 1.63 1.63 -1.37; Si -1.63 1.63 -1.37; Si -1.63 -1.63 -1.37; Si 0.00 3.23 -0.04; Si 0.00 -3.23 -0.04; Si 3.23 0.00 -0.04; Si -3.23 0.00 -0.04"}}, "at the W vacancy": {"lone vacancy's formation energy, eV": {"r²SCAN": 3.23, "r²SCAN+rVV10": 3.31, "PBEsol": 3.13, "RPBE": 2.85}, "solution energy, with the making of the vacancy, eV": {"from P₂ gas": {"static": {"r²SCAN": 4.47, "r²SCAN+rVV10": 4.31, "PBEsol": 3.67, "RPBE": 4.08}, "with zero-point energies": {"r²SCAN": 4.5, "r²SCAN+rVV10": 4.34, "PBEsol": 3.7, "RPBE": 4.11}}, "from PH₃, leaving H₂": {"static": {"r²SCAN": 5.45, "r²SCAN+rVV10": 5.29, "PBEsol": 4.74, "RPBE": 4.88}, "with zero-point energies": {"r²SCAN": 5.26, "r²SCAN+rVV10": 5.1, "PBEsol": 4.56, "RPBE": 4.71}}}, "binding energy, eV": {"static": {"r²SCAN": 4.42, "r²SCAN+rVV10": 4.52, "PBEsol": 4.69, "RPBE": 4.36}, "with zero-point energies": {"r²SCAN": 4.44, "r²SCAN+rVV10": 4.55, "PBEsol": 4.71, "RPBE": 4.38}}, "agreement": "r²SCAN, r²SCAN+rVV10, PBEsol and RPBE put the static binding energy from 4.36 to 4.69 eV, a spread of 7% of r²SCAN's value.", "log₁₀ of the vacancies per host atom that would trap half of the guests": {"100 °C": {"r²SCAN": -60.7, "r²SCAN+rVV10": -62.1, "PBEsol": -64.4, "RPBE": -59.9}, "400 °C": {"r²SCAN": -34.0, "r²SCAN+rVV10": -34.8, "PBEsol": -36.1, "RPBE": -33.6}, "800 °C": {"r²SCAN": -21.7, "r²SCAN+rVV10": -22.2, "PBEsol": -23.0, "RPBE": -21.4}}, "in r²SCAN": {"form": "The guest lies 0.73 Å from the nearest site, which is one of W. Site with no atom of its own within 0.7 Å: W (0.7 Å from the guest).", "guest's nearest atoms' distances, Å": {"Si": [2.26, 2.26, 2.3, 2.67, 2.67, 2.84, 2.84], "W": [2.67]}, "guest's Bader charge, e": -1.34, "guest's Bader volume, Å³": 17.0, "quanta of the guest's vibrations, meV": [33, 36, 41], "relaxation volume, Å³": 6.6, "strain energy of the fixed cell, eV": 0.01, "atoms around the guest (x y z from it, Å)": "Si 1.76 -1.12 -0.88; Si -1.76 -1.12 -0.88; Si 0.00 0.47 -2.25; W 0.00 -2.63 0.47; Si 1.67 -1.06 1.79; Si -1.67 -1.06 1.79; Si 1.65 2.19 -0.76; Si -1.65 2.19 -0.76; Si 0.00 0.57 3.08; Si 1.57 2.11 1.74; Si -1.57 2.11 1.74; W 3.25 0.55 0.49; W -3.25 0.55 0.49; Si 0.00 -2.70 -2.16"}}}, "notes_on_the_results": {"doubts": ["Vacancies' energies converge slowly with the cell's size in MoSi₂ and WSi₂. "]}, "run_times": ["a perfect crystal, relaxed in r²SCAN in VASP, 4 runs (1 to 3 atoms): 74 to 657 s each on 32 vCPUs (AMD EPYC, Intel Xeon).", "a perfect crystal, relaxed in PBEsol in VASP, 3 runs (1 to 3 atoms): 35 to 256 s each on 32 vCPUs (AMD EPYC).", "a perfect crystal, relaxed in RPBE in VASP, 3 runs (1 to 3 atoms): 33 to 394 s each on 32 vCPUs (AMD EPYC, Intel Xeon).", "a perfect crystal, relaxed in r²SCAN+rVV10 in VASP, 3 runs (1 to 3 atoms): 73 to 430 s each on 32 vCPUs (AMD EPYC).", "a reference gas, relaxed in r²SCAN in VASP, with its vibrations, 3 runs (2 to 4 atoms): 186 to 377 s each on 16 vCPUs (AMD EPYC).", "a reference gas, relaxed in PBEsol in VASP, with its vibrations, 3 runs (2 to 4 atoms): 65 to 195 s each on 16 vCPUs (AMD EPYC, Intel Xeon).", "a reference gas, relaxed in RPBE in VASP, with its vibrations, 3 runs (2 to 4 atoms): 90 to 153 s each on 16 vCPUs (AMD EPYC).", "a reference gas, relaxed in r²SCAN+rVV10 in VASP, with its vibrations, 3 runs (2 to 4 atoms): 446 to 859 s each on 16 vCPUs (AMD EPYC).", "single points in r²SCAN and r²SCAN+rVV10 in VASP, with Bader charges by critic2, and r²SCAN's levels on the fine mesh, 10 runs (191 to 193 atoms): 5,962 to 11,455 s each on 32 vCPUs (AMD EPYC, Intel Xeon).", "a PBEsol single point in VASP, on the coarse mesh, 10 runs (191 to 193 atoms): 1,047 to 2,949 s each on 16 vCPUs (AMD EPYC, Intel Xeon).", "a RPBE single point in VASP, on the coarse mesh, 10 runs (191 to 193 atoms): 1,276 to 4,770 s each on 16 vCPUs (AMD EPYC, Intel Xeon).", "a search for forms and paths with the learned potential PET-OMat-S 1.0, which only proposes structures (193 atoms): 1,052 s on 8 vCPUs (AMD EPYC).", "a search for forms and paths with the learned potential PET-MAD-S 1.6, which only proposes structures (193 atoms): 1,409 s on 8 vCPUs (AMD EPYC).", "the choice of the next runs, with any further paths from the learned potential PET-OMat-S 1.0, 7 runs: 2 to 274 s each on 4 vCPUs (AMD EPYC).", "a r²SCAN single point in VASP, to screen a proposed structure, 35 runs (191 to 193 atoms): 1,145 to 3,724 s each on 16 vCPUs (AMD EPYC, Intel Xeon).", "a r²SCAN relaxation in VASP, with the guest's force constants, 5 runs (192 to 193 atoms): 4,737 to 7,547 s each on 32 vCPUs (AMD EPYC, Intel Xeon).", "a r²SCAN search for a saddle in VASP, with the guest's force constants and a descent to its ends, 5 runs (193 atoms): 4,344 to 19,809 s each on 32 vCPUs (AMD EPYC, Intel Xeon).", "PBEsol single points in VASP, with and without spin, 4 runs (192 to 193 atoms): 2,798 to 3,761 s each on 16 vCPUs (AMD EPYC, Intel Xeon).", "a search for single sites' forms with the learned potential PET-MAD-S 1.6, which only proposes structures, 2 runs (191 atoms): 681 to 781 s each on 4 vCPUs (AMD EPYC).", "a search for single sites' forms with the learned potential PET-OMat-S 1.0, which only proposes structures, 2 runs (191 atoms): 426 to 678 s each on 4 vCPUs (AMD EPYC).", "a r²SCAN relaxation in VASP, 2 runs (191 atoms): 2,045 to 2,592 s each on 32 vCPUs (AMD EPYC).", "a search for the guest's forms at a vacancy with the learned potential PET-OMat-S 1.0, which only proposes structures, 4 runs (192 atoms): 123 to 299 s each on 8 vCPUs (AMD EPYC, Intel Xeon).", "a search for the guest's forms at a vacancy with the learned potential PET-MAD-S 1.6, which only proposes structures, 2 runs (192 atoms): 174 to 251 s each on 8 vCPUs (Intel Xeon)."]}